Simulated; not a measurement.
{"series": "Ti clusters on Ir(111)", "what_changes": "the number of atoms", "about": "These values are gathered from the members' own records, and the series may have further members that aren't given here. A pair of members is compared in the methods that have both. The methods disagree on it if two put it in opposite orders, each by more than any stated margin, and it's otherwise too close to tell if one is within that margin. Signs are counted likewise. A percentage is null where the mean size is within the margin. Agreement between methods doesn't show that they're right.", "quantities": [{"quantity": "binding of the last atom, against a lone adatom, in eV", "methods_and_checks": ["Slab DFT in our DFT code, on the lowest flat and heaped clusters that a search with learned potentials and DFT found. Each semilocal method relaxed those, and any hybrid's or VASP's values are single points. A positive binding is a gain. One that breaks or much stretches a bond of the slab counts as reacted, and is used only where no other was found, or where most clusters react. A cluster is heaped if an atom sits on top of others, or stands over 1.2 Å above one and clearly further from the slab, so an upright one counts. Any other is called flat, and can be tilted, puckered or even three-dimensional. Either may be a saddle. This method missed our own marks against measurements. In r²SCAN+rVV10, dimers' binding on metals had a median error of 47% (0.09 eV; always guessing the measured median gives 34%), too strong in 6 of 14, with the right sign in 10 of 11 changes over 0.1 eV. Lone atoms' binding, nearly all on metals, had a median error of 26% (0.53 eV; always guessing the measured median gives 15%), too strong in 21 of 26, with the right sign in 48 of 62 changes over 0.1 eV. Whether the flat cluster of six is the lower gave the observed wetting in 50 of 59 pairs, and wrongly said 'wets' in 9 and 'does not wet' in 0, while guessing that metals alone are wetted gets 50. No nitride, silica or passivated face was among these. The search can miss a form's lowest cluster, and the slab, its mesh or a sheet's cell can be too small. A search of twice the effort from another seed, on 25 random pairs whose surface mostly stays intact, ended over 0.1 eV lower for 8 of 129 structures and as much higher for 1 (by at most 1.2 eV, or 11% of that one's binding against free atoms). It found 6 forms that the first hadn't, and missed 3. With a denser mesh (and a metal one layer thicker) or a wider sheet, the binding per atom of 12 clusters of four against free atoms moved by at most 0.09 eV (2%). Heaped less flat moved by at most 0.11 eV (10% of its mean size), but for one case whose new search missed the lowest heap, by 2.0 eV."], "members": [{"member": "2 atoms", "r²SCAN+rVV10": -0.46, "RPBE": -0.41, "PBEsol": -0.43}, {"member": "3 atoms", "r²SCAN+rVV10": -0.48, "RPBE": -0.45, "PBEsol": -0.49}, {"member": "4 atoms", "r²SCAN+rVV10": -0.7, "RPBE": -0.67, "PBEsol": -0.68}, {"member": "5 atoms", "r²SCAN+rVV10": -0.79, "RPBE": -0.85, "PBEsol": -0.93}, {"member": "6 atoms", "note": "Its own record lists doubts.", "r²SCAN+rVV10": -0.81, "RPBE": -0.64, "PBEsol": -0.57}], "agreement": {"margin": 0.05, "all methods": {"on_each_member's_sign": {"agree": 5, "disagree": 0}, "on_each_pair's_order": {"agree": 7, "disagree": 1, "too_close_to_tell": 2}}, "RPBE against r²SCAN+rVV10": {"on_each_member's_sign": {"agree": 5, "disagree": 0}, "on_each_pair's_order": {"agree": 7, "disagree": 0, "too_close_to_tell": 3}, "mean_difference": 0.044, "mean_absolute_difference_as_percent_of_the_mean_size": 10.5, "mean_absolute_difference_in_changes_between_members_as_percent_of_their_mean_size": 47.5}, "PBEsol against r²SCAN+rVV10": {"on_each_member's_sign": {"agree": 5, "disagree": 0}, "on_each_pair's_order": {"agree": 7, "disagree": 1, "too_close_to_tell": 2}, "mean_difference": 0.028, "mean_absolute_difference_as_percent_of_the_mean_size": 13.6, "mean_absolute_difference_in_changes_between_members_as_percent_of_their_mean_size": 79.2}}}, {"quantity": "energy per atom over the bulk metal, in eV", "methods_and_checks": ["Slab DFT in our DFT code, on the lowest flat and heaped clusters that a search with learned potentials and DFT found. Each semilocal method relaxed those, and any hybrid's or VASP's values are single points. A positive binding is a gain. One that breaks or much stretches a bond of the slab counts as reacted, and is used only where no other was found, or where most clusters react. A cluster is heaped if an atom sits on top of others, or stands over 1.2 Å above one and clearly further from the slab, so an upright one counts. Any other is called flat, and can be tilted, puckered or even three-dimensional. Either may be a saddle. This method missed our own marks against measurements. In r²SCAN+rVV10, dimers' binding on metals had a median error of 47% (0.09 eV; always guessing the measured median gives 34%), too strong in 6 of 14, with the right sign in 10 of 11 changes over 0.1 eV. Lone atoms' binding, nearly all on metals, had a median error of 26% (0.53 eV; always guessing the measured median gives 15%), too strong in 21 of 26, with the right sign in 48 of 62 changes over 0.1 eV. Whether the flat cluster of six is the lower gave the observed wetting in 50 of 59 pairs, and wrongly said 'wets' in 9 and 'does not wet' in 0, while guessing that metals alone are wetted gets 50. No nitride, silica or passivated face was among these. The search can miss a form's lowest cluster, and the slab, its mesh or a sheet's cell can be too small. A search of twice the effort from another seed, on 25 random pairs whose surface mostly stays intact, ended over 0.1 eV lower for 8 of 129 structures and as much higher for 1 (by at most 1.2 eV, or 11% of that one's binding against free atoms). It found 6 forms that the first hadn't, and missed 3. With a denser mesh (and a metal one layer thicker) or a wider sheet, the binding per atom of 12 clusters of four against free atoms moved by at most 0.09 eV (2%). Heaped less flat moved by at most 0.11 eV (10% of its mean size), but for one case whose new search missed the lowest heap, by 2.0 eV."], "members": [{"member": "2 atoms", "r²SCAN+rVV10": -1.32, "RPBE": -1.08, "PBEsol": -1.14}, {"member": "3 atoms", "r²SCAN+rVV10": -1.24, "RPBE": -0.99, "PBEsol": -1.05}, {"member": "4 atoms", "r²SCAN+rVV10": -1.14, "RPBE": -0.9, "PBEsol": -0.96}, {"member": "5 atoms", "r²SCAN+rVV10": -1.07, "RPBE": -0.8, "PBEsol": -0.85}, {"member": "6 atoms", "note": "Its own record lists doubts.", "r²SCAN+rVV10": -1.02, "RPBE": -0.78, "PBEsol": -0.84}], "agreement": {"margin": 0.04, "all methods": {"on_each_member's_sign": {"agree": 5, "disagree": 0}, "on_each_pair's_order": {"agree": 9, "disagree": 0, "too_close_to_tell": 1}}, "RPBE against r²SCAN+rVV10": {"on_each_member's_sign": {"agree": 5, "disagree": 0}, "on_each_pair's_order": {"agree": 9, "disagree": 0, "too_close_to_tell": 1}, "mean_difference": 0.248, "mean_absolute_difference_as_percent_of_the_mean_size": 21.4, "mean_absolute_difference_in_changes_between_members_as_percent_of_their_mean_size": 9.1}, "PBEsol against r²SCAN+rVV10": {"on_each_member's_sign": {"agree": 5, "disagree": 0}, "on_each_pair's_order": {"agree": 9, "disagree": 0, "too_close_to_tell": 1}, "mean_difference": 0.19, "mean_absolute_difference_as_percent_of_the_mean_size": 16.4, "mean_absolute_difference_in_changes_between_members_as_percent_of_their_mean_size": 11.7}}}, {"quantity": "heaped less flat, for the whole cluster (positive if flat is lower), in eV", "methods_and_checks": ["Slab DFT in our DFT code, on the lowest flat and heaped clusters that a search with learned potentials and DFT found. Each semilocal method relaxed those, and any hybrid's or VASP's values are single points. A positive binding is a gain. One that breaks or much stretches a bond of the slab counts as reacted, and is used only where no other was found, or where most clusters react. A cluster is heaped if an atom sits on top of others, or stands over 1.2 Å above one and clearly further from the slab, so an upright one counts. Any other is called flat, and can be tilted, puckered or even three-dimensional. Either may be a saddle. This method missed our own marks against measurements. In r²SCAN+rVV10, dimers' binding on metals had a median error of 47% (0.09 eV; always guessing the measured median gives 34%), too strong in 6 of 14, with the right sign in 10 of 11 changes over 0.1 eV. Lone atoms' binding, nearly all on metals, had a median error of 26% (0.53 eV; always guessing the measured median gives 15%), too strong in 21 of 26, with the right sign in 48 of 62 changes over 0.1 eV. Whether the flat cluster of six is the lower gave the observed wetting in 50 of 59 pairs, and wrongly said 'wets' in 9 and 'does not wet' in 0, while guessing that metals alone are wetted gets 50. No nitride, silica or passivated face was among these. The search can miss a form's lowest cluster, and the slab, its mesh or a sheet's cell can be too small. A search of twice the effort from another seed, on 25 random pairs whose surface mostly stays intact, ended over 0.1 eV lower for 8 of 129 structures and as much higher for 1 (by at most 1.2 eV, or 11% of that one's binding against free atoms). It found 6 forms that the first hadn't, and missed 3. With a denser mesh (and a metal one layer thicker) or a wider sheet, the binding per atom of 12 clusters of four against free atoms moved by at most 0.09 eV (2%). Heaped less flat moved by at most 0.11 eV (10% of its mean size), but for one case whose new search missed the lowest heap, by 2.0 eV."], "members": [{"member": "4 atoms", "r²SCAN+rVV10": 3.13, "RPBE": 2.79, "PBEsol": 3.27}, {"member": "5 atoms", "r²SCAN+rVV10": 2.56, "RPBE": 2.17, "PBEsol": 2.44}, {"member": "6 atoms", "note": "Its own record lists doubts.", "r²SCAN+rVV10": 2.19, "RPBE": 1.94, "PBEsol": 2.27}], "agreement": {"margin": 0.05, "all methods": {"on_each_member's_sign": {"agree": 3, "disagree": 0}, "on_each_pair's_order": {"agree": 3, "disagree": 0}}, "RPBE against r²SCAN+rVV10": {"on_each_member's_sign": {"agree": 3, "disagree": 0}, "on_each_pair's_order": {"agree": 3, "disagree": 0}, "mean_difference": -0.327, "mean_absolute_difference_as_percent_of_the_mean_size": 12.4, "mean_absolute_difference_in_changes_between_members_as_percent_of_their_mean_size": 14.9}, "PBEsol against r²SCAN+rVV10": {"on_each_member's_sign": {"agree": 3, "disagree": 0}, "on_each_pair's_order": {"agree": 3, "disagree": 0}, "mean_difference": 0.0333, "mean_absolute_difference_as_percent_of_the_mean_size": 4.3, "mean_absolute_difference_in_changes_between_members_as_percent_of_their_mean_size": 27.7}}}]}